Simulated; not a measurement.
{"material": "I4/mmm BaO₂(110) on R-3m MgB₉N(10-11)", "family": "junctions of semiconductors and insulators", "design": {"substrate": "MgB9N", "film": "BaO2", "fit": 1}, "method": "One abrupt interface between two stoichiometric slabs in vacuum, at 0 K, with the film strained to the substrate. Indices are on the axes of each space group's standard setting. Each crystal was relaxed beforehand in r²SCAN+rVV10 in VASP. The learned potential PET-MAD ranked its faces and endings, and with D3 chose the arrangement, and but for magnetic metals and some other magnets set the film's thinning and inner displacements and each slab's far face, which DFT holds as they are. r²SCAN+rVV10 in our DFT code (PAW, 480 eV, dipole correction) relaxed up to 6 Å on each side of the interface, and the same atoms of each slab alone, for up to three pairs of endings. The values are those of the pair with the highest work of separation less the cost of its two cuts, which is the potential's less what the bare slabs gain in DFT. Band edges are those of the unstrained bulk crystals in HSE06, plus any spin–orbit shift from r²SCAN in VASP, lined up by the atoms' potentials in each slab's middle, and followed to the interface along any field there.", "check_against_measurements": {"summary": "The valence offsets were compared with published measurements on 103 pairs, whatever face was measured, and the conduction offsets on 40, many of them derived from measured gaps. They were 0.91 and 0.93 eV off (root mean square). Half of the valence offsets were within 0.38 eV, but 19 missed by over 1 eV, and the worst by 3.9 eV. Sorted afterwards, those with a face that is said to be made neutral by a partly filled plane, or with a warning of a field, did no better than predicting no change, and those with a gap of over 6 eV were about 1.2 eV off. The work and the dipole are unchecked. About a fifth of the library was added after this comparison: most of its magnets, ordered alloys and semimetals, every crystal of over 24 atoms, and those with Pr, Nd or a noble gas.", "properties": {"valence offset": {"bar": "missed, with a mean error in a change of 0.92 eV, against a bar of 0.35 and 1.76 for predicting no change", "least_change_taken_as_resolved": "0.95 eV"}, "conduction offset": {"bar": "missed, with a mean error in a change of 0.70 eV, against a bar of 0.35 and 1.42 for predicting no change", "least_change_taken_as_resolved": "0.95 eV"}}}, "known_limit": "Our DFT code often warns that a k-mesh, which is shifted off Γ, lacks the crystal's symmetry. For 107 bulk crystals with that warning, the HSE06 gaps were within 0.1 eV of VASP's. Its effect on the slabs is untested.", "warnings": ["Nothing tests how far the two crystals would react in time, or whether this interface could be grown. Other faces, endings or oxygen contents can give very different values."], "caution": "Some of these results are doubtful; see the notes after them.", "substrate": {"formula": "MgB9N", "space_group": "R-3m", "lattice_lengths_A": [5.476, 5.476, 19.963], "face": "(10-11)", "cells_in_the_ending": 1, "outer_planes_before_relaxing": "B₄, N at 0.3 Å, MgB₅ at 0.9 Å, MgB₅ at 2.5 Å", "on_the_relaxed_bare_face": "each element's outermost atom lies at a depth of 0.0 Å for B, 0.1 Å for N and 0.2 Å for Mg", "hse06_gap_eV": 2.35, "r2scan_rvv10_gap_without_spin_orbit_coupling_eV": 1.86, "spin_orbit_coupling_included": false, "bare_ionisation_energy_eV": 5.64, "bare_electron_affinity_eV": 3.28}, "film": {"formula": "BaO2", "space_group": "I4/mmm", "lattice_lengths_A": [3.79, 3.79, 6.813], "face": "(110)", "cells_in_the_ending": 1, "outer_planes_before_relaxing": "BaO₂, BaO₂ at 2.7 Å", "on_the_relaxed_bare_face": "each element's outermost atom lies at a depth of 0.0 Å for O and 0.0 Å for Ba", "note": "The lattice lengths are the unstrained crystal's, and the bare levels the strained film's.", "hse06_gap_eV": 3.86, "r2scan_rvv10_gap_without_spin_orbit_coupling_eV": 2.68, "spin_orbit_coupling_included": true, "bare_ionisation_energy_eV": 4.55, "bare_electron_affinity_eV": 0.69}, "fit": "4 cells of BaO₂(110) on 2 of MgB₉N(10-11), with [1-10] along [1-210], in 74.9 Å² and 260 atoms; the film is strained by +2.1% and +0.4% in the plane and −0.5% along its normal", "values": {"valence_offset_eV": -0.71, "conduction_offset_eV": 0.79, "work_of_separation_J_per_m2": 1.64, "shortest_distance_across_A": 1.33, "interface_dipole_eV": -1.8, "alignment": "straddling (type I), with the lower conduction edge in MgB₉N and the higher valence edge in MgB₉N"}, "standard_errors": {}, "definitions": {"valence_offset_eV": "The film's valence edge less the substrate's.", "conduction_offset_eV": "The film's conduction edge less the substrate's.", "work_of_separation_J_per_m2": "The energy to part the interface into two relaxed slabs, with the film still strained.", "shortest_distance_across_A": "The shortest distance between an atom of the substrate and one of the film.", "interface_dipole_eV": "How far joining raises the film's levels against the substrate's, from where a common vacuum level puts them."}, "search": ["the learned potential PET-MAD, with D3's dispersion, relaxed 32 placings of 2 pairs of endings, and has a work of separation of 1.79 J/m² for this one", "MgB₉N ends, before relaxing and in one cell of its face, in B₄, N at 0.3 Å, MgB₅ at 0.9 Å, MgB₅ at 2.5 Å", "BaO₂ ends, before relaxing and in one cell of its face, in BaO₂, BaO₂ at 2.7 Å"], "other_endings": ["in the same DFT with MgB₉N ending in MgB₅, B₃N at 0.9 Å, B at 1.0 Å, B₄ at 2.3 Å, which ranks 0.85 J/m² behind: valence offset −1.25 eV, conduction offset +0.26 eV, dipole −2.45 eV and work of separation 1.00 J/m², with a bare ionisation energy of 5.75 eV for MgB₉N and O–Mg nearest across (its joined cell's furthest atom, of O, moved 0.93 Å; less sure, for a field in a slab, next to no gap in the joined cell and states deep in a bare slab's gap)"], "bonding": "shortest distance across 1.33 Å (O–B, the film's atom first); contacts within 1.17 times their covalent radii and 0.7 Å of both atoms' shortest: O–B 2.7 per nm² at 1.33–1.45 Å, O–Mg 1.3 per nm² at 2.00 Å, Ba–N 1.3 per nm² at 3.15 Å, Ba–B 5.3 per nm² at 3.18–3.45 Å, Ba–Mg 1.3 per nm² at 3.69 Å", "structure": {"cell_A": [[5.476, 0.0, 0.0], [0.0, 13.679, 0.0], [0.0, 0.0, 50.4]], "symbols": "B B B B N Mg B B B B B B B B B B Mg N B B B B B B B B N Mg B B B B B B B B B B Mg N B B B B B B B B N Mg B B B B B B B B B B Mg N B B B B B B B B N Mg B B B B B B B B B B Mg N B B B B B B B B N Mg B B B B B B B B B B Mg N B B B B B B B B N Mg B B B B B B B B B B Mg N B B B B B B B B N Mg B B B B B B B B B B Mg N B B B B B B B B N Mg B B B B B B B B B B Mg N B B B B Ba O O Ba O O Ba O O Ba O O Ba O O Ba O O Ba O O Ba O O Ba O O Ba O O Ba O O Ba O O Ba O O Ba O O Ba O O Ba O O Ba O O Ba O O Ba O O Ba O O Ba O O Ba O O Ba O O Ba O O Ba O O Ba O O Ba O O Ba O O", "substrate_atoms": 176, "positions_from_the_learned_potential_A": [[0.0, 3.51, 7.35], [3.54, 5.95, 7.46], [1.94, 5.95, 7.46], [5.47, 0.47, 7.5], [2.74, 2.5, 7.6], [2.74, 0.5, 7.82], [4.58, 4.78, 8.02], [0.9, 4.78, 8.03], [3.97, 3.03, 8.09], [1.5, 3.04, 8.09], [0.0, 2.02, 8.14], [0.0, 5.13, 9.55], [1.45, 4.06, 9.61], [4.02, 4.06, 9.61], [0.88, 2.35, 9.68], [4.59, 2.35, 9.68], [2.74, 6.59, 9.85], [2.74, 4.52, 10.25], [5.48, 6.61, 10.34], [1.87, 1.26, 10.51], [3.61, 1.27, 10.51], [0.0, 3.64, 10.55], [2.74, 4.57, 11.75], [3.61, 0.09, 11.81], [1.87, 0.09, 11.81], [2.74, 1.61, 11.97], [0.0, 3.64, 12.07], [0.0, 1.61, 12.56], [1.85, 5.84, 12.65], [3.62, 5.84, 12.65], [1.28, 4.14, 12.72], [4.19, 4.14, 12.72], [2.74, 3.1, 12.78], [2.74, 6.2, 14.14], [4.19, 5.15, 14.2], [1.28, 5.15, 14.2], [3.62, 3.45, 14.27], [1.85, 3.45, 14.27], [2.74, 0.85, 14.36], [5.48, 5.66, 14.85], [0.0, 0.84, 14.95], [4.6, 2.36, 15.11], [0.87, 2.36, 15.11], [2.74, 4.72, 15.17], [5.48, 5.67, 16.37], [0.87, 1.19, 16.42], [4.6, 1.19, 16.42], [0.0, 2.71, 16.58], [2.74, 4.73, 16.69], [2.74, 2.71, 17.17], [1.85, 0.1, 17.26], [3.62, 0.1, 17.26], [4.02, 5.24, 17.33], [1.45, 5.24, 17.33], [0.0, 4.19, 17.39], [2.74, 0.45, 18.76], [1.45, 6.25, 18.82], [4.02, 6.25, 18.82], [0.89, 4.55, 18.88], [4.59, 4.55, 18.88], [5.48, 1.94, 18.98], [2.74, 6.75, 19.46], [2.74, 1.94, 19.57], [1.87, 3.46, 19.72], [3.61, 3.46, 19.72], [0.0, 5.82, 19.78], [2.74, 6.75, 20.98], [3.61, 2.29, 21.03], [1.87, 2.29, 21.04], [2.74, 3.79, 21.19], [0.01, 5.86, 21.28], [5.47, 3.81, 21.67], [4.58, 1.2, 21.88], [0.87, 1.2, 21.89], [1.29, 6.33, 21.95], [4.2, 6.33, 21.92], [2.74, 5.27, 22.01], [5.45, 1.5, 23.43], [1.48, 0.5, 23.47], [3.95, 0.49, 23.43], [3.65, 5.63, 23.5], [1.86, 5.64, 23.54], [2.7, 2.99, 23.73], [2.73, 0.99, 24.03], [5.47, 3.08, 24.01], [4.65, 4.45, 24.09], [0.8, 4.45, 24.06], [5.4, 0.01, 24.4], [2.74, 10.35, 7.35], [0.8, 12.79, 7.46], [4.68, 12.79, 7.46], [2.73, 7.31, 7.5], [0.0, 9.34, 7.6], [0.0, 7.34, 7.82], [1.84, 11.62, 8.02], [3.64, 11.62, 8.03], [1.24, 9.87, 8.09], [4.24, 9.88, 8.09], [2.74, 8.86, 8.14], [2.74, 11.97, 9.55], [4.19, 10.9, 9.61], [1.29, 10.9, 9.61], [3.62, 9.19, 9.68], [1.86, 9.19, 9.68], [0.0, 13.43, 9.85], [0.0, 11.36, 10.25], [2.74, 13.45, 10.34], [4.6, 8.1, 10.51], [0.87, 8.11, 10.51], [2.74, 10.48, 10.55], [5.48, 11.41, 11.75], [0.87, 6.93, 11.81], [4.6, 6.93, 11.81], [0.0, 8.45, 11.97], [2.74, 10.48, 12.07], [2.74, 8.45, 12.56], [4.59, 12.68, 12.65], [0.89, 12.68, 12.65], [4.02, 10.98, 12.72], [1.45, 10.98, 12.72], [0.0, 9.94, 12.78], [0.0, 13.04, 14.14], [1.45, 11.99, 14.2], [4.02, 11.99, 14.2], [0.89, 10.29, 14.27], [4.59, 10.29, 14.27], [5.48, 7.69, 14.36], [2.74, 12.5, 14.85], [2.74, 7.68, 14.95], [1.87, 9.2, 15.11], [3.61, 9.2, 15.11], [0.0, 11.56, 15.17], [2.74, 12.51, 16.37], [3.61, 8.03, 16.42], [1.87, 8.03, 16.42], [2.74, 9.55, 16.58], [0.0, 11.57, 16.69], [0.0, 9.55, 17.17], [4.59, 6.94, 17.26], [0.89, 6.94, 17.26], [1.28, 12.08, 17.33], [4.19, 12.08, 17.33], [2.74, 11.03, 17.39], [0.0, 7.29, 18.76], [4.19, 13.09, 18.82], [1.28, 13.09, 18.82], [3.62, 11.39, 18.88], [1.85, 11.39, 18.88], [2.74, 8.78, 18.98], [5.48, 13.59, 19.46], [0.0, 8.78, 19.57], [4.6, 10.3, 19.72], [0.87, 10.3, 19.72], [2.74, 12.66, 19.78], [5.47, 13.6, 20.98], [0.88, 9.13, 21.02], [4.61, 9.13, 21.01], [0.0, 10.64, 21.17], [2.73, 12.7, 21.28], [2.75, 10.65, 21.65], [1.87, 8.04, 21.86], [3.63, 8.04, 21.84], [4.01, 13.17, 21.93], [1.44, 13.17, 21.94], [5.47, 12.11, 21.99], [2.75, 8.36, 23.35], [4.26, 7.36, 23.39], [1.25, 7.37, 23.45], [0.88, 12.45, 23.52], [4.57, 12.45, 23.5], [0.06, 9.86, 23.5], [0.01, 7.9, 23.98], [2.75, 9.9, 23.97], [1.94, 11.26, 24.03], [3.56, 11.26, 24.06], [2.83, 6.96, 24.45], [1.89, 12.64, 43.05], [1.89, 3.12, 43.04], [1.88, 1.64, 43.04], [1.89, 2.38, 40.43], [1.9, 13.38, 40.46], [1.88, 5.06, 40.46], [4.63, 2.38, 37.76], [1.94, 3.12, 37.76], [1.84, 1.64, 37.76], [1.9, 2.38, 35.1], [1.94, 13.38, 35.1], [1.84, 5.06, 35.1], [4.63, 2.38, 32.43], [1.94, 3.12, 32.43], [1.84, 1.64, 32.43], [1.9, 2.36, 29.77], [1.95, 13.31, 29.5], [1.85, 5.03, 29.84], [4.64, 2.65, 27.08], [1.96, 3.05, 27.08], [2.06, 1.63, 27.29], [1.89, 5.8, 43.05], [1.89, 9.96, 43.04], [1.88, 8.47, 43.04], [1.89, 9.22, 40.43], [1.9, 6.54, 40.46], [1.88, 11.9, 40.46], [4.63, 9.22, 37.76], [1.94, 9.96, 37.76], [1.84, 8.48, 37.76], [1.9, 9.22, 35.1], [1.94, 6.54, 35.1], [1.84, 11.9, 35.1], [4.63, 9.22, 32.43], [1.94, 9.96, 32.43], [1.84, 8.48, 32.43], [1.84, 9.27, 29.7], [1.84, 6.5, 29.72], [1.93, 11.9, 29.94], [4.46, 9.01, 26.8], [1.62, 10.33, 27.27], [1.63, 8.88, 27.17], [4.62, 2.38, 43.05], [4.63, 6.54, 43.04], [4.62, 5.05, 43.04], [4.63, 5.8, 40.43], [4.63, 3.12, 40.46], [4.62, 8.48, 40.46], [1.9, 5.8, 37.76], [4.68, 6.54, 37.76], [4.58, 5.06, 37.76], [4.63, 5.8, 35.1], [4.68, 3.12, 35.1], [4.58, 8.48, 35.1], [1.9, 5.8, 32.43], [4.68, 6.54, 32.43], [4.58, 5.06, 32.43], [4.56, 5.76, 29.73], [4.64, 3.02, 29.79], [4.55, 8.49, 29.62], [1.73, 5.55, 27.09], [3.02, 7.18, 25.74], [4.67, 5.12, 27.39], [4.62, 9.22, 43.05], [4.63, 13.38, 43.04], [4.62, 11.89, 43.04], [4.63, 12.64, 40.43], [4.63, 9.96, 40.46], [4.62, 1.64, 40.46], [1.9, 12.64, 37.76], [4.68, 13.38, 37.76], [4.58, 11.9, 37.76], [4.63, 12.64, 35.1], [4.68, 9.96, 35.1], [4.58, 1.64, 35.1], [1.9, 12.64, 32.43], [4.68, 13.38, 32.43], [4.58, 11.9, 32.43], [4.7, 12.6, 29.7], [4.56, 9.97, 29.65], [4.65, 1.54, 29.79], [2.11, 12.86, 26.66], [5.27, 0.22, 25.82], [4.86, 12.73, 26.64]], "relaxed_positions_A": [[0.0, 3.51, 7.35], [3.54, 5.95, 7.46], [1.94, 5.95, 7.46], [5.47, 0.47, 7.5], [2.74, 2.5, 7.6], [2.74, 0.5, 7.82], [4.58, 4.78, 8.02], [0.9, 4.78, 8.03], [3.97, 3.03, 8.09], [1.5, 3.04, 8.09], [0.0, 2.02, 8.14], [0.0, 5.13, 9.55], [1.45, 4.06, 9.61], [4.02, 4.06, 9.61], [0.88, 2.35, 9.68], [4.59, 2.35, 9.68], [2.74, 6.59, 9.85], [2.74, 4.52, 10.25], [5.48, 6.61, 10.34], [1.87, 1.26, 10.51], [3.61, 1.27, 10.51], [0.0, 3.64, 10.55], [2.74, 4.57, 11.75], [3.61, 0.09, 11.81], [1.87, 0.09, 11.81], [2.74, 1.61, 11.97], [0.0, 3.64, 12.07], [0.0, 1.61, 12.56], [1.85, 5.84, 12.65], [3.62, 5.84, 12.65], [1.28, 4.14, 12.72], [4.19, 4.14, 12.72], [2.74, 3.1, 12.78], [2.74, 6.2, 14.14], [4.19, 5.15, 14.2], [1.28, 5.15, 14.2], [3.62, 3.45, 14.27], [1.85, 3.45, 14.27], [2.74, 0.85, 14.36], [5.48, 5.66, 14.85], [0.0, 0.84, 14.95], [4.6, 2.36, 15.11], [0.87, 2.36, 15.11], [2.74, 4.72, 15.17], [5.48, 5.67, 16.37], [0.87, 1.19, 16.42], [4.6, 1.19, 16.42], [0.0, 2.71, 16.58], [2.74, 4.73, 16.69], [2.74, 2.71, 17.17], [1.85, 0.1, 17.26], [3.62, 0.1, 17.26], [4.02, 5.24, 17.33], [1.45, 5.24, 17.33], [0.0, 4.19, 17.39], [2.74, 0.45, 18.76], [1.45, 6.25, 18.82], [4.02, 6.25, 18.82], [0.89, 4.55, 18.88], [4.59, 4.55, 18.88], [5.48, 1.94, 18.98], [2.74, 6.75, 19.46], [2.74, 1.94, 19.57], [1.87, 3.46, 19.72], [3.61, 3.46, 19.72], [0.0, 5.82, 19.78], [2.73, 6.75, 20.98], [3.59, 2.29, 21.05], [1.87, 2.29, 21.06], [2.73, 3.8, 21.2], [0.0, 5.85, 21.3], [5.45, 3.78, 21.68], [4.57, 1.21, 21.9], [0.88, 1.21, 21.91], [1.29, 6.32, 21.95], [4.19, 6.32, 21.94], [2.74, 5.28, 22.01], [5.46, 1.53, 23.45], [1.48, 0.53, 23.47], [3.95, 0.54, 23.45], [3.63, 5.65, 23.54], [1.83, 5.65, 23.56], [2.54, 2.89, 24.6], [2.72, 0.96, 24.09], [5.43, 3.12, 24.08], [4.53, 4.41, 24.09], [0.8, 4.46, 24.05], [5.42, 0.06, 24.45], [2.74, 10.35, 7.35], [0.8, 12.79, 7.46], [4.68, 12.79, 7.46], [2.73, 7.31, 7.5], [0.0, 9.34, 7.6], [0.0, 7.34, 7.82], [1.84, 11.62, 8.02], [3.64, 11.62, 8.03], [1.24, 9.87, 8.09], [4.24, 9.88, 8.09], [2.74, 8.86, 8.14], [2.74, 11.97, 9.55], [4.19, 10.9, 9.61], [1.29, 10.9, 9.61], [3.62, 9.19, 9.68], [1.86, 9.19, 9.68], [0.0, 13.43, 9.85], [0.0, 11.36, 10.25], [2.74, 13.45, 10.34], [4.6, 8.1, 10.51], [0.87, 8.11, 10.51], [2.74, 10.48, 10.55], [5.48, 11.41, 11.75], [0.87, 6.93, 11.81], [4.6, 6.93, 11.81], [0.0, 8.45, 11.97], [2.74, 10.48, 12.07], [2.74, 8.45, 12.56], [4.59, 12.68, 12.65], [0.89, 12.68, 12.65], [4.02, 10.98, 12.72], [1.45, 10.98, 12.72], [0.0, 9.94, 12.78], [0.0, 13.04, 14.14], [1.45, 11.99, 14.2], [4.02, 11.99, 14.2], [0.89, 10.29, 14.27], [4.59, 10.29, 14.27], [5.48, 7.69, 14.36], [2.74, 12.5, 14.85], [2.74, 7.68, 14.95], [1.87, 9.2, 15.11], [3.61, 9.2, 15.11], [0.0, 11.56, 15.17], [2.74, 12.51, 16.37], [3.61, 8.03, 16.42], [1.87, 8.03, 16.42], [2.74, 9.55, 16.58], [0.0, 11.57, 16.69], [0.0, 9.55, 17.17], [4.59, 6.94, 17.26], [0.89, 6.94, 17.26], [1.28, 12.08, 17.33], [4.19, 12.08, 17.33], [2.74, 11.03, 17.39], [0.0, 7.29, 18.76], [4.19, 13.09, 18.82], [1.28, 13.09, 18.82], [3.62, 11.39, 18.88], [1.85, 11.39, 18.88], [2.74, 8.78, 18.98], [5.48, 13.59, 19.46], [0.0, 8.78, 19.57], [4.6, 10.3, 19.72], [0.87, 10.3, 19.72], [2.74, 12.66, 19.78], [5.47, 13.61, 20.99], [0.87, 9.12, 21.03], [4.61, 9.12, 21.03], [-0.0, 10.65, 21.18], [2.73, 12.71, 21.3], [2.75, 10.65, 21.64], [1.86, 8.04, 21.86], [3.62, 8.04, 21.85], [4.01, 13.19, 21.95], [1.44, 13.18, 21.95], [5.46, 12.14, 22.02], [2.74, 8.38, 23.36], [4.25, 7.4, 23.39], [1.25, 7.4, 23.44], [0.9, 12.49, 23.56], [4.55, 12.49, 23.56], [0.04, 9.91, 23.54], [0.0, 7.92, 23.93], [2.74, 9.94, 23.97], [1.9, 11.27, 24.02], [3.59, 11.26, 24.05], [2.82, 7.03, 24.47], [2.05, 12.65, 43.2], [2.05, 3.13, 43.19], [2.04, 1.65, 43.19], [2.05, 2.39, 40.58], [2.06, 13.39, 40.61], [2.04, 5.07, 40.61], [4.79, 2.39, 37.91], [2.1, 3.13, 37.91], [2.0, 1.65, 37.91], [2.06, 2.39, 35.25], [2.1, 13.39, 35.25], [2.0, 5.07, 35.25], [4.79, 2.39, 32.58], [2.1, 3.13, 32.58], [2.0, 1.65, 32.58], [2.1, 2.35, 29.98], [2.1, 13.37, 29.53], [2.03, 5.02, 29.98], [4.95, 2.75, 27.27], [2.29, 3.12, 26.57], [2.31, 1.88, 27.38], [2.05, 5.81, 43.2], [2.05, 9.97, 43.19], [2.04, 8.49, 43.19], [2.05, 9.23, 40.58], [2.06, 6.55, 40.61], [2.04, 11.91, 40.61], [4.79, 9.23, 37.91], [2.1, 9.97, 37.91], [2.0, 8.49, 37.91], [2.06, 9.23, 35.25], [2.1, 6.55, 35.25], [2.0, 11.91, 35.25], [4.79, 9.23, 32.58], [2.1, 9.97, 32.58], [2.0, 8.49, 32.58], [1.97, 9.31, 29.88], [2.01, 6.5, 29.89], [2.07, 11.99, 30.05], [4.45, 9.01, 26.96], [2.05, 10.32, 27.42], [1.7, 8.92, 27.34], [4.78, 2.39, 43.2], [4.79, 6.55, 43.19], [4.78, 5.07, 43.19], [4.79, 5.81, 40.58], [4.79, 3.13, 40.61], [4.78, 8.49, 40.61], [2.06, 5.81, 37.91], [4.84, 6.55, 37.91], [4.74, 5.07, 37.91], [4.79, 5.81, 35.25], [4.84, 3.13, 35.25], [4.74, 8.49, 35.25], [2.06, 5.81, 32.58], [4.84, 6.55, 32.58], [4.74, 5.07, 32.58], [4.74, 5.81, 29.94], [4.82, 3.06, 29.95], [4.67, 8.52, 29.73], [1.95, 5.67, 27.32], [3.03, 7.21, 25.77], [4.87, 5.22, 27.58], [4.78, 9.23, 43.2], [4.79, 13.39, 43.19], [4.78, 11.91, 43.19], [4.79, 12.65, 40.58], [4.79, 9.97, 40.61], [4.78, 1.65, 40.61], [2.06, 12.65, 37.91], [4.84, 13.39, 37.91], [4.74, 11.91, 37.91], [4.79, 12.65, 35.25], [4.84, 9.97, 35.25], [4.74, 1.65, 35.25], [2.06, 12.65, 32.58], [4.84, 13.39, 32.58], [4.74, 11.91, 32.58], [4.84, 12.63, 29.81], [4.73, 10.0, 29.71], [4.83, 1.58, 29.9], [2.26, 12.94, 26.7], [5.36, 0.29, 25.87], [5.04, 12.79, 26.74]], "largest_force_eV_per_A": 0.061}, "notes_on_the_results": {"warnings": ["The slab of MgB₉N carries a field, by which its levels are put 0.12 eV higher at the interface than in its middle. The values are less sure for that.", "Alone, the slab of MgB₉N has states deep in its gap, as a face that isn't fully reconstructed does. Its bare levels, the dipole and the work may therefore be far from a real surface's, and so may the line-up where the crystals hardly bond.", "The joined cell has next to no gap in r²SCAN, so the offsets depend on how the states there are filled.", "The joined cell has rearranged, moving an atom of O in BaO₂ by 2.4 Å, and another search could end elsewhere.", "The crystals have begun to react or mix, and the values include that. These atoms have lost at least half of their shortest bonds to their own crystal, and are bonded to the other: 1 O of BaO₂ (from O to B)."]}, "run_times": ["structure search with the learned potential PET-MAD and D3 (260 atoms): 627 s on 16 vCPUs (Intel Xeon).", "r²SCAN+rVV10 potentials and edges of a bulk crystal in our DFT code, 2 runs (3 to 22 atoms): 4 s each on 16 vCPUs (AMD EPYC, Intel Xeon).", "HSE06 band edges of a bulk crystal in our DFT code, 2 runs (3 to 22 atoms): 8 to 10 s each on 16 vCPUs (AMD EPYC, Intel Xeon).", "r²SCAN+rVV10 relaxation of a slab in our DFT code, 5 runs (84 to 260 atoms): 111 to 1,682 s each on 16 vCPUs (Intel Xeon).", "r²SCAN+rVV10 single point of a slab in our DFT code, 5 runs (84 to 260 atoms): 37 to 285 s each on 16 vCPUs (Intel Xeon)."]}